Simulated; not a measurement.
{"formula": "BaPdPtSn2", "space_group": "P4/nmm", "property": "electron–phonon coupling and superconductivity", "method": {"name": "An attempt at harmonic phonons and their coupling to the electrons by linear response in r²SCAN, without spin–orbit coupling", "program": "dft", "known_error": "In our tests, several metals that have been made had an imaginary phonon in PBEsol, and of the 48 that didn't, three had one in r²SCAN."}, "structure": {"origin_choice": 2, "cell": {"a": 4.802, "c": 10.542}, "sites": [["Ba", "2c", 0.25, 0.25, 0.2467], ["Pd", "2a", 0.75, 0.25, 0], ["Pt", "2c", 0.25, 0.25, 0.6249], ["Sn", "2b", 0.75, 0.25, 0.5], ["Sn", "2c", 0.25, 0.25, 0.8823]], "relaxed_in": "r²SCAN", "starting_structure": "a guess, made by putting other elements into another crystal's structure, and relaxing or resizing it with learned potentials"}, "values": {"electron_phonon_coupling_lambda": null, "superconducting_temperature_K": null}, "ground_state": {"method": "r²SCAN", "program": "dft", "energy_above_hull_meV_per_atom": 0, "magnetic_order": "none"}, "notes_on_the_results": {"notes": ["No value is given. In r²SCAN it has an imaginary harmonic phonon, of 4.1i meV at Γ. The crystal may distort, or be held by its atoms' own motion, or the functional may be wrong. A mode this small can also come from too few k-points. Over the two modes of that frequency, Pd has 63% of the atoms' mean square displacement and Sn 34%. That displacement is 100% in the plane of a and b. Of the mean square motion between Pd and its nearest neighbours (Sn), 2% is along the bonds and the rest across them. Spin–orbit coupling is left out, which may matter with Pt."]}, "run_times": {"this_property": ["r²SCAN single point, 2 runs (10 atoms): 8 s (75 k-points) and 16 s (384 k-points) on 4 vCPUs (Intel Xeon).", "r²SCAN relaxation (10 atoms, 192 k-points, 6 steps): 13 s on 16 vCPUs (Intel Xeon).", "r²SCAN DFPT electron–phonon coupling with its ground state, Boltzmann resistivity and Eliashberg equations, stopped early after an imaginary phonon (10 atoms, 64 k-points, 8-point q-mesh): 82 s on 60 vCPUs (Intel Xeon).", "Together these used 87 vCPU-minutes."]}}